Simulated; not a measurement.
{"formula": "Fr3Rb2IO6", "space_group": "C2/m", "property": "relaxed structure and formation energy", "method": {"name": "r²SCAN", "program": "dft", "known_error": "On oxides and halides in our tests, it missed measured formation enthalpies by 0.07 eV per atom and volumes by 1% on average."}, "notes": ["A learned potential took the relaxation's first steps, and DFT finished it. No distortion of lower symmetry was looked for, except any that an order of spins or orbitals brings, so the crystal may be unstable against one.", "The values with spin–orbit coupling rest on a further run, with no atom moved. All the others leave it out.", "The hull is built from a list of measured and predicted phases of these elements, in the same method. Most of those were relaxed by a learned potential and then loosely by DFT, which in a few left the potential's cell as it was.", "A label such as Fr1 counts that element's sites, in the structure's order.", "Our list of phases has no other structure of this formula, so none was compared.", "Nearly all the compounds of Fr from which the hull is built are copies of like elements' compounds, so a missing competing phase is likelier than usual.", "Francium has no stable isotope, so this crystal is radioactive.", "The gap in r²SCAN is typically 20 to 30% too narrow, by our tests."], "structure": {"cell": {"a": 6.859, "b": 11.946, "c": 6.836, "beta": 107.77}, "sites": [["Fr", "2a", 0, 0, 0], ["Fr", "4g", 0, 0.3292, 0], ["Rb", "4h", 0, 0.167, 0.5], ["I", "2d", 0, 0.5, 0.5], ["O", "4i", 0.3325, 0, 0.6813], ["O", "8j", 0.1702, 0.3868, 0.6638]], "relaxed_in": "r²SCAN", "before_relaxation": {"source": "a guess, made by putting other elements into another crystal's structure, with its cell estimated from like compounds, by learned potentials and a fit to DFT's volumes", "space_group": "C2/m", "cell": {"a": 6.915, "b": 11.976, "c": 6.865, "beta": 108.75}, "sites": [["Fr", "2a", 0, 0, 0], ["Fr", "4g", 0, 0.3299, 0], ["Rb", "4h", 0, 0.1663, 0.5], ["I", "2d", 0, 0.5, 0.5], ["O", "4i", 0.3288, 0, 0.6801], ["O", "8j", 0.1734, 0.3844, 0.671]]}}, "values": {"formation_energy_eV_per_atom": -1.232, "energy_above_hull_meV_per_atom": 4, "band_gap_eV": 2.01, "gap_is_direct": false, "least_direct_gap_eV": 2.05, "density_g_per_cm3": 6.62, "volume_Å3_per_atom": 22.22, "magnetic_order": "none", "formation_energy_with_spin_orbit_eV_per_atom": -1.231, "band_gap_with_spin_orbit_eV": 2.03, "least_direct_gap_with_spin_orbit_eV": 2.06, "dimensions_of_bonding": 3, "is_polar": false, "nearest_neighbours_Å": {"I–O": 1.91, "Rb–O": 2.89, "Fr–O": 2.95}, "neighbours": {"Fr1": "6 O (4 at 3.01 and 2 at 3.60 Å)", "Fr2": "6 O (2 at 2.95, 2 at 2.96 and 2 at 3.73 Å) [4 more O at 4.38 to 4.45 Å]", "Rb": "6 O (2 at 2.89, 2 at 2.95 and 2 at 3.00 Å)", "I": "6 O (4 at 1.91 and 2 at 1.93 Å) [IO₆ octahedron]", "O1": "1 I at 1.93 Å, 3 Fr (2 at 2.95 and 1 at 3.60 Å) and 2 Rb at 3.00 Å", "O2": "1 I at 1.91 Å, 2 Rb at 2.89 and 2.95 Å and 3 Fr (1 at 2.96, 1 at 3.01 and 1 at 3.73 Å)"}, "shortest_distances_of_other_pairs_Å": {"Fr–Fr": 3.92, "Fr–Rb": 3.93, "Rb–Rb": 3.96, "Fr–I": 3.98}, "lowest_mixture_of_other_formulas": [{"formula": "Fr2Rb3IO6", "space_group": "C2/m", "share_of_atoms": 0.667, "formation_energy_eV_per_atom": -1.258, "structure_is_by_analogy": true}, {"formula": "Fr5O6I", "space_group": "C2/m", "share_of_atoms": 0.333, "formation_energy_eV_per_atom": -1.191, "structure_is_by_analogy": true}], "energy_above_that_mixture_meV_per_atom": 4}, "notes_on_the_results": {"notes": ["The formation energy is relative to bcc Fr (a calculated form, as the solid has never been made), bcc Rb, solid I₂ and O₂ molecules.", "The relaxed crystal is itself among the listed phases, one built by analogy with a form of Cs₃Rb₂IO₆.", "No moments survive from a start with parallel spins.", "The band gap is indirect, from the zone-boundary point k = (0.5, 0.5, 0) to Γ. The least direct gap lies at Γ. Here k is in the reciprocal axes of the conventional cell."]}, "run_times": {"relaxation_and_ground_state": ["The learned potential PET-MAD, first guess at the structure, which DFT may not use (12 atoms): 12 s on 4 vCPUs (AMD EPYC).", "r²SCAN single point, 3 runs (12 atoms): from 13 s (3×3×3 k-mesh) to 81 s (36 k-points, spin-polarised) on 4 vCPUs (Intel Xeon), summing to 2.5 min.", "r²SCAN relaxation (12 atoms, 36 k-points, 6 steps): 2.0 min on 4 vCPUs (Intel Xeon).", "r²SCAN single point with band energies (12 atoms, 36 k-points, bands at 64 k-points): 14 s on 16 vCPUs (Intel Xeon).", "r²SCAN single point with band energies (12 atoms, 36 k-points, bands at 38 k-points): 36 s on 4 vCPUs (Intel Xeon).", "r²SCAN+SOC single point with band energies (12 atoms, 3×3×3 k-mesh, bands at 12 k-points): 48 s on 16 vCPUs (Intel Xeon).", "Together these used 37 vCPU-minutes."]}}